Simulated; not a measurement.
{"series": "Ordered monolayers: R = ethyl; bare Cu(100); 4.51 molecules per nm²", "what_changes": "the head", "about": "These values are gathered from the members' own records, and the series may have further members that aren't given here. A pair of members is compared in the methods that have both. The methods disagree on it if two put it in opposite orders, each by more than any stated margin, and it's otherwise too close to tell if one is within that margin. Signs are counted likewise. A percentage is null where the mean size is within the margin. Agreement between methods doesn't show that they're right.", "quantities": [{"quantity": "the energy of the equation, per molecule, in eV", "methods_and_checks": ["Plane-wave PAW DFT in VASP 6.6.1, at 0 K with no vibrations. rev-vdW-DF2 relaxed the structures, and r²SCAN+rVV10, optB88-vdW and BEEF-vdW are single points on those. These calculations missed our marks against measured monolayers, as their changes of work function are off by 69 to 87%, mostly too negative, and their energies are unchecked. A second, harder search of 55 random layers found a packing over 0.1 eV lower for 3 of them, by up to 0.3 eV (16%). It moved their changes of work function, which depend strongly on the packing, by about 0.14 eV (12%) on average, and by up to 1.6 eV."], "members": [{"member": "R–COOH → RCOO* + ½ H₂", "rev-vdW-DF2": -1.05, "r²SCAN+rVV10": -1.31, "optB88-vdW": -1.24, "BEEF-vdW": -0.76}, {"member": "R–PO(OH)₂ → RPO₃H* + ½ H₂", "rev-vdW-DF2": -1.82, "r²SCAN+rVV10": -2.15, "optB88-vdW": -2.03, "BEEF-vdW": -1.33}, {"member": "R–SH → RS* + ½ H₂", "rev-vdW-DF2": -1.53, "r²SCAN+rVV10": -1.79, "optB88-vdW": -1.57, "BEEF-vdW": -1.12}], "agreement": {"margin": 0.1, "all methods": {"on_each_member's_sign": {"agree": 3, "disagree": 0}, "on_each_pair's_order": {"agree": 3, "disagree": 0}}, "r²SCAN+rVV10 against rev-vdW-DF2": {"on_each_member's_sign": {"agree": 3, "disagree": 0}, "on_each_pair's_order": {"agree": 3, "disagree": 0}, "mean_difference": -0.283, "mean_absolute_difference_as_percent_of_the_mean_size": 19.3, "mean_absolute_difference_in_changes_between_members_as_percent_of_their_mean_size": 9.1}, "optB88-vdW against rev-vdW-DF2": {"on_each_member's_sign": {"agree": 3, "disagree": 0}, "on_each_pair's_order": {"agree": 3, "disagree": 0}, "mean_difference": -0.147, "mean_absolute_difference_as_percent_of_the_mean_size": 10.0, "mean_absolute_difference_in_changes_between_members_as_percent_of_their_mean_size": 22.1}, "BEEF-vdW against rev-vdW-DF2": {"on_each_member's_sign": {"agree": 3, "disagree": 0}, "on_each_pair's_order": {"agree": 3, "disagree": 0}, "mean_difference": 0.397, "mean_absolute_difference_as_percent_of_the_mean_size": 27.0, "mean_absolute_difference_in_changes_between_members_as_percent_of_their_mean_size": 26.0}}}, {"quantity": "the change of work function, in eV", "methods_and_checks": ["Plane-wave PAW DFT in VASP 6.6.1, at 0 K with no vibrations. rev-vdW-DF2 relaxed the structures, and r²SCAN+rVV10, optB88-vdW and BEEF-vdW are single points on those. These calculations missed our marks against measured monolayers, as their changes of work function are off by 69 to 87%, mostly too negative, and their energies are unchecked. A second, harder search of 55 random layers found a packing over 0.1 eV lower for 3 of them, by up to 0.3 eV (16%). It moved their changes of work function, which depend strongly on the packing, by about 0.14 eV (12%) on average, and by up to 1.6 eV."], "members": [{"member": "R–COOH → RCOO* + ½ H₂", "rev-vdW-DF2": -0.84, "r²SCAN+rVV10": -0.88, "optB88-vdW": -0.8, "BEEF-vdW": -0.66}, {"member": "R–PO(OH)₂ → RPO₃H* + ½ H₂", "rev-vdW-DF2": -0.98, "r²SCAN+rVV10": -0.99, "optB88-vdW": -0.93, "BEEF-vdW": -0.8}, {"member": "R–SH → RS* + ½ H₂", "rev-vdW-DF2": -1.32, "r²SCAN+rVV10": -1.36, "optB88-vdW": -1.29, "BEEF-vdW": -1.14}], "agreement": {"margin": 0.3, "all methods": {"on_each_member's_sign": {"agree": 3, "disagree": 0}, "on_each_pair's_order": {"agree": 2, "disagree": 0, "too_close_to_tell": 1}}, "r²SCAN+rVV10 against rev-vdW-DF2": {"on_each_member's_sign": {"agree": 3, "disagree": 0}, "on_each_pair's_order": {"agree": 2, "disagree": 0, "too_close_to_tell": 1}, "mean_difference": -0.03, "mean_absolute_difference_as_percent_of_the_mean_size": 2.9, "mean_absolute_difference_in_changes_between_members_as_percent_of_their_mean_size": 6.3}, "optB88-vdW against rev-vdW-DF2": {"on_each_member's_sign": {"agree": 3, "disagree": 0}, "on_each_pair's_order": {"agree": 2, "disagree": 0, "too_close_to_tell": 1}, "mean_difference": 0.04, "mean_absolute_difference_as_percent_of_the_mean_size": 3.8, "mean_absolute_difference_in_changes_between_members_as_percent_of_their_mean_size": 4.2}, "BEEF-vdW against rev-vdW-DF2": {"on_each_member's_sign": {"agree": 3, "disagree": 0}, "on_each_pair's_order": {"agree": 2, "disagree": 0, "too_close_to_tell": 1}, "mean_difference": 0.18, "mean_absolute_difference_as_percent_of_the_mean_size": 17.2, "mean_absolute_difference_in_changes_between_members_as_percent_of_their_mean_size": 0.0}}}]}